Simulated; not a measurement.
{"series": "A film of a monoclinic (P2₁/c) fluorite-type crystal (001), 8 cation planes thick, at the polar bulk's lattice, between O-ended RuO₂(100) electrodes", "what_changes": "the film", "about": "These values are gathered from the members' own records, and the series may have further members that aren't given here. A pair of members is compared in the methods that have both. The methods disagree on it if two put it in opposite orders, each by more than any stated margin, and it's otherwise too close to tell if one is within that margin. Signs are counted likewise. A percentage is null where the mean size is within the margin. Agreement between methods doesn't show that they're right.", "quantities": [{"quantity": "the mean of the two faces' electron barriers, with HSE06's band edges, in eV", "methods_and_checks": ["Each is a shorted, periodic stack at 0 K, relaxed in r²SCAN+rVV10 in VASP from one domain, with interfaces that the learned potential PET-MAD proposed. The other methods are single points on that structure. The electrodes are strained onto the film, by amounts and in cells that can differ between members. An alloy is one ordered arrangement. A stack with an electrode of pure Fe, Co or Ni has collinear spin, and any other has no spin, even if it's magnetic. A barrier is the distance from the Fermi level to the film's band edge, extrapolated to its outermost cations along the straight line of the electrostatic potential at its middle's atoms, whose slope is the field. In a polar (001) fluorite that line is fitted with a tail from each face, which falls to 31% a plane, so its field is the one that the middle would have without the faces' distortions. The values with HSE06's edges are r²SCAN+rVV10's, moved by HSE06's shift of the edge in the film's bulk, so for one bulk their changes are r²SCAN+rVV10's own. These ideal interfaces miss our marks against measured ones, which are rough, oxidised and full of defects. Our 52 barriers with HSE06's edges are a mean of 0.6 eV (28%) off, counting three that we couldn't calculate as wholly wrong, and their changes between electrodes 0.47 eV (94%), with 71% of signs right. In GaN the Fermi level always came out too near the valence band, by up to 1.2 eV. In our own tests, HSE06 in the whole stack differed from its edges alone by a mean of 0.15 eV, and by up to 0.7 (25%). An electrode twice as thick moved two stacks' barriers by up to 0.07 eV (3%), and Quantum ESPRESSO matched VASP's PBEsol barriers to a mean of 0.01 eV (under 1%). Faces of nearly the same energy can have very different barriers, and the search can miss a lower one. Between HfO₂, Hf₀.₅Zr₀.₅O₂ and ZrO₂ on one electrode, beyond the usual shift between those films, 30% of the barriers differed by over 0.25 eV (14% of their mean), and the worst by 2.5 eV, which can reverse the change on switching. So such a difference may come from the face that was found, and not from the film or electrode."], "members": [{"member": "HfO₂", "note": "Its cell has 79 Å², with an electrode strained by up to 4%. The film is reconstructed at a face, which can move a barrier by several tenths of an eV. It has doubts on spin.", "HSE06's edges on r²SCAN+rVV10's line-up": 3.47}, {"member": "Hf₀.₅Zr₀.₅O₂", "note": "Its cell has 79 Å², with an electrode strained by up to 4%. The film is reconstructed at a face, which can move a barrier by several tenths of an eV. It has doubts on spin.", "HSE06's edges on r²SCAN+rVV10's line-up": 3.19}, {"member": "ZrO₂", "note": "Its cell has 80 Å², with an electrode strained by up to 4%. The film is reconstructed at a face, which can move a barrier by several tenths of an eV. It has doubts on spin and a change in the film itself.", "HSE06's edges on r²SCAN+rVV10's line-up": 2.96}]}, {"quantity": "the mean of the two faces' electron barriers, in eV", "methods_and_checks": ["Each is a shorted, periodic stack at 0 K, relaxed in r²SCAN+rVV10 in VASP from one domain, with interfaces that the learned potential PET-MAD proposed. The other methods are single points on that structure. The electrodes are strained onto the film, by amounts and in cells that can differ between members. An alloy is one ordered arrangement. A stack with an electrode of pure Fe, Co or Ni has collinear spin, and any other has no spin, even if it's magnetic. A barrier is the distance from the Fermi level to the film's band edge, extrapolated to its outermost cations along the straight line of the electrostatic potential at its middle's atoms, whose slope is the field. In a polar (001) fluorite that line is fitted with a tail from each face, which falls to 31% a plane, so its field is the one that the middle would have without the faces' distortions. These ideal interfaces miss our marks against measured ones, which are rough, oxidised and full of defects. Our 52 barriers with HSE06's edges are a mean of 0.6 eV (28%) off, counting three that we couldn't calculate as wholly wrong, and their changes between electrodes 0.47 eV (94%), with 71% of signs right. In GaN the Fermi level always came out too near the valence band, by up to 1.2 eV. In our own tests, HSE06 in the whole stack differed from its edges alone by a mean of 0.15 eV, and by up to 0.7 (25%). An electrode twice as thick moved two stacks' barriers by up to 0.07 eV (3%), and Quantum ESPRESSO matched VASP's PBEsol barriers to a mean of 0.01 eV (under 1%). Faces of nearly the same energy can have very different barriers, and the search can miss a lower one. Between HfO₂, Hf₀.₅Zr₀.₅O₂ and ZrO₂ on one electrode, beyond the usual shift between those films, 30% of the barriers differed by over 0.25 eV (14% of their mean), and the worst by 2.5 eV, which can reverse the change on switching. So such a difference may come from the face that was found, and not from the film or electrode."], "members": [{"member": "HfO₂", "note": "Its cell has 79 Å², with an electrode strained by up to 4%. The film is reconstructed at a face, which can move a barrier by several tenths of an eV. It has doubts on spin.", "r²SCAN+rVV10": 3.07, "PBEsol": 2.59, "LDA": 2.52, "RPBE": 2.78, "TASK": 3.7}, {"member": "Hf₀.₅Zr₀.₅O₂", "note": "Its cell has 79 Å², with an electrode strained by up to 4%. The film is reconstructed at a face, which can move a barrier by several tenths of an eV. It has doubts on spin.", "r²SCAN+rVV10": 2.8, "PBEsol": 2.35, "LDA": 2.3, "RPBE": 2.49, "TASK": 3.36}, {"member": "ZrO₂", "note": "Its cell has 80 Å², with an electrode strained by up to 4%. The film is reconstructed at a face, which can move a barrier by several tenths of an eV. It has doubts on spin and a change in the film itself.", "r²SCAN+rVV10": 2.57, "PBEsol": 2.15, "LDA": 2.11, "RPBE": 2.27, "TASK": 3.09}], "agreement": {"margin": 0.05, "all methods": {"on_each_member's_sign": {"agree": 3, "disagree": 0}, "on_each_pair's_order": {"agree": 3, "disagree": 0}}, "PBEsol against r²SCAN+rVV10": {"on_each_member's_sign": {"agree": 3, "disagree": 0}, "on_each_pair's_order": {"agree": 3, "disagree": 0}, "mean_difference": -0.45, "mean_absolute_difference_as_percent_of_the_mean_size": 16.0, "mean_absolute_difference_in_changes_between_members_as_percent_of_their_mean_size": 12.0}, "LDA against r²SCAN+rVV10": {"on_each_member's_sign": {"agree": 3, "disagree": 0}, "on_each_pair's_order": {"agree": 3, "disagree": 0}, "mean_difference": -0.503, "mean_absolute_difference_as_percent_of_the_mean_size": 17.9, "mean_absolute_difference_in_changes_between_members_as_percent_of_their_mean_size": 18.0}, "RPBE against r²SCAN+rVV10": {"on_each_member's_sign": {"agree": 3, "disagree": 0}, "on_each_pair's_order": {"agree": 3, "disagree": 0}, "mean_difference": -0.3, "mean_absolute_difference_as_percent_of_the_mean_size": 10.7, "mean_absolute_difference_in_changes_between_members_as_percent_of_their_mean_size": 4.0}, "TASK against r²SCAN+rVV10": {"on_each_member's_sign": {"agree": 3, "disagree": 0}, "on_each_pair's_order": {"agree": 3, "disagree": 0}, "mean_difference": 0.57, "mean_absolute_difference_as_percent_of_the_mean_size": 20.3, "mean_absolute_difference_in_changes_between_members_as_percent_of_their_mean_size": 22.0}}}, {"quantity": "the energy over the polar capacitor's, in meV per formula unit", "methods_and_checks": ["Each is a shorted, periodic stack at 0 K, relaxed in r²SCAN+rVV10 in VASP from one domain, with interfaces that the learned potential PET-MAD proposed. The other methods are single points on that structure. The electrodes are strained onto the film, by amounts and in cells that can differ between members. An alloy is one ordered arrangement. A stack with an electrode of pure Fe, Co or Ni has collinear spin, and any other has no spin, even if it's magnetic. These energies have no measured values to be checked against. Faces of nearly the same energy can have very different barriers, and the search can miss a lower one. Between HfO₂, Hf₀.₅Zr₀.₅O₂ and ZrO₂ on one electrode, beyond the usual shift between those films, 30% of the barriers differed by over 0.25 eV (14% of their mean), and the worst by 2.5 eV, which can reverse the change on switching. So such a difference may come from the face that was found, and not from the film or electrode."], "members": [{"member": "HfO₂", "note": "Its cell has 79 Å², with an electrode strained by up to 4%. The film is reconstructed at a face, which can move a barrier by several tenths of an eV. It has doubts on spin.", "r²SCAN+rVV10": 2.22, "PBEsol": -10.29, "LDA": 4.47, "RPBE": -44.73}, {"member": "Hf₀.₅Zr₀.₅O₂", "note": "Its cell has 79 Å², with an electrode strained by up to 4%. The film is reconstructed at a face, which can move a barrier by several tenths of an eV. It has doubts on spin.", "r²SCAN+rVV10": 9.64, "PBEsol": -2.45, "LDA": 13.84, "RPBE": -39.1}], "agreement": {"margin": 3.0, "all methods": {"on_each_member's_sign": {"agree": 0, "disagree": 2}, "on_each_pair's_order": {"agree": 1, "disagree": 0}}, "PBEsol against r²SCAN+rVV10": {"on_each_member's_sign": {"agree": 0, "disagree": 0, "too_close_to_tell": 2}, "on_each_pair's_order": {"agree": 1, "disagree": 0}, "mean_difference": -12.3, "mean_absolute_difference_as_percent_of_the_mean_size": 207.4, "mean_absolute_difference_in_changes_between_members_as_percent_of_their_mean_size": 5.7}, "LDA against r²SCAN+rVV10": {"on_each_member's_sign": {"agree": 1, "disagree": 0, "too_close_to_tell": 1}, "on_each_pair's_order": {"agree": 1, "disagree": 0}, "mean_difference": 3.22, "mean_absolute_difference_as_percent_of_the_mean_size": 54.4, "mean_absolute_difference_in_changes_between_members_as_percent_of_their_mean_size": 26.3}, "RPBE against r²SCAN+rVV10": {"on_each_member's_sign": {"agree": 0, "disagree": 1, "too_close_to_tell": 1}, "on_each_pair's_order": {"agree": 1, "disagree": 0}, "mean_difference": -47.8, "mean_absolute_difference_as_percent_of_the_mean_size": 806.8, "mean_absolute_difference_in_changes_between_members_as_percent_of_their_mean_size": 24.1}}}]}